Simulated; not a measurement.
{"property": "local vibrational modes of a defect", "host": "diamond", "formula": "C", "defect": "B on a site of C paired with Sn on a site of C", "symbol": "B_C–Sn_C", "charge": "0", "space_group_of_the_host": "Fd-3m", "series": ["Local modes of B on a site of C paired with another defect, in diamond", "Local modes of B_C–Sn_C in diamond, by charge", "Local modes of B_C–Sn_C(0) across hosts"], "method": "Every value is calculated by DFT, and not measured, in the plane-wave PAW program VASP 6.6.1, and is in the meta-GGA r²SCAN unless it's under another method's name. The cell has 96 sites, on the lattice of r²SCAN in our DFT code, with one mean-value k-point, a cutoff of 500 eV and the PAW files B_GW, C_GW_new and Sn_d. Each run began with a rough one in PBEsol. The form and spin that it starts from were the lowest at this charge in HSE06, in a search of many sites, shapes and spins in our DFT code, on an earlier build, in which this charge is stable for some Fermi levels. That leaves out states whose carrier spreads into the host's bands. Such a search misses a lower form in about 4% of cases. r²SCAN relaxed that start, and moved the light atom (B#1) by ±0.02 Å along three axes. The other force constants began as the perfect supercell's in r²SCAN, with guessed springs for new bonds. Those that a local mode needs were then calculated, by further moves along it, until at least 95% of it lay along calculated moves. That analysis is by our own code. To compare methods, the screened hybrid HSE06 and the GGAs PBEsol and RPBE were each set to relax the defect in that cell, and to move one light atom there along its stiffest axis. All keep that one lattice. Each method's own would change its values. There is no dispersion term, spin–orbit coupling, temperature or zero-point expansion of the lattice.", "lab_check": "For modes of heavier atoms, r²SCAN passed a check against 45 measured lines in semiconductors, with none in an oxide. It found no mode for one. Its harmonic values of the rest were 2.0% off on average and 9% at worst, and its changes between defects in one host were 8% off, with the right sign in 269 of the 270 that were over 3%. HSE06 was about 2% off, and PBEsol and RPBE 3 to 4% too low. Over both H and heavier atoms, 45 isotope shifts were 4.6% off. Most of the measured lines were read in abstracts, reviews and tables, and no mode in a gap of the host's bands was among them.", "known_error": "In 95 defects in oxides, nitrides and other crystals with wide gaps, a cell of about twice this size changed local modes by 0.5% on average and 2.6% at most, but for one that relaxed otherwise. A 2×2×2 k-mesh changed those of about 120 defects by 0.2% on average and 3% at most. Harder PAW files at 950 eV changed 115 defects' modes by 0.5% on average and 7% at most. Moving every atom changed three defects' by at most 0.2%. A mode near a band's edge can count as local in one cell and not in another, and one can be missed if it's weakly localised, above all in a gap, or if it lies mostly on a displaced neighbour. Under 1,000 cm⁻¹ HSE06's values, which come from its forces, are now and then rough. ", "definitions": "A local mode here lies outside the perfect crystal's phonon bands (over 1% above their top, or in a gap and 2.5% clear of them), and has at least 30% of its kinetic energy on the light atoms and their neighbours. The defect's other atoms may have modes of their own, which are given apart, and only where they were calculated and lie over 2% above the bands. The point group is that of the atoms within about 3 Å of the defect, to 0.05 Å. Modes that it makes degenerate are given as one, at their mean, since the cell's shape and its k-points can split them, and can lower the point group too. Wavenumbers are harmonic unless they're called anharmonic, and are for each element's commonest isotope. Whether a mode shows in infrared absorption or Raman scattering isn't calculated. A light atom's force constants and own wavenumbers are with every other atom held, along its three principal axes, and aren't lines of a spectrum. Its quartiles are those of the wavenumbers among which its kinetic energy along that axis is shared once all atoms move. Inside the host's bands these are rough, since they rest mostly on the perfect crystal's force constants, and are no sharp lines. A small v is a vacancy.", "structure_in_r²SCAN": {"shape": "One Sn lies on a 4-fold site of C, with 6 C at 1.89 to 2.56 Å and 1 B at 1.93 Å. One B lies 0.46 Å from a 4-fold site of C, with 3 C at 1.53 Å and 1 Sn at 1.93 Å. Those two atoms are 1.93 Å apart.", "point_group": "C3v", "atoms_Å": {"B#1": "0.000 0.000 0.000", "C#2": "1.181 0.684 0.685", "C#3": "-0.691 0.679 -1.186", "C#4": "-0.690 -1.188 0.680", "Sn#5": "1.095 -1.125 -1.122"}, "largest_force_left_eV/Å": 0.002}, "electrons_in_r²SCAN": {"net_spin_μB": 1, "moments_in_the_atoms'_spheres_μB": {"B#1": 0.27, "Sn#5": 0.27}, "least_gap_within_one_spin_at_the_k_point_eV": 1.99, "energies_of_other_net_spins_above_it_unrelaxed_eV": {"3 μB": 4.91}}, "top_of_the_host's_phonon_bands_in_r²SCAN": "1349 cm⁻¹, from the force constants of a perfect cell of 216 sites.", "local_modes": "In r²SCAN none was found about B#1, whose motion is shared among the host's own modes, or only weakly localised.", "light_atoms_in_r²SCAN": [{"atom": "B#1", "neighbours_Å": {"C#2": 1.528, "C#3": 1.531, "C#4": 1.533, "Sn#5": 1.929}, "principal_axes": [{"axis": "-0.66 -0.48 -0.58", "force_constant_eV/Å²": 43.6, "own_wavenumber_cm⁻¹": 1038, "quartiles_cm⁻¹": [690, 1070, 1330]}, {"axis": "-0.72 0.61 0.32", "force_constant_eV/Å²": 42.7, "own_wavenumber_cm⁻¹": 1027, "quartiles_cm⁻¹": [990, 1040, 1100]}, {"axis": "-0.20 -0.63 0.75", "force_constant_eV/Å²": 42.0, "own_wavenumber_cm⁻¹": 1019, "quartiles_cm⁻¹": [690, 1020, 1290]}]}], "own_wavenumber_of_B#1_along_its_stiffest_axis": {"by_method_cm⁻¹": {"r²SCAN": 1038, "HSE06": 1044, "PBEsol": 1024, "RPBE": 1032}, "methods'_range_as_%_of_their_mean": 1.9}, "bonds_by_method_Å": {"mean from B#1 to C#2, C#3 and C#4": {"r²SCAN": 1.531, "HSE06": 1.533, "PBEsol": 1.534, "RPBE": 1.532}}, "host_crystal": {"primitive_cell_Å": ["0.0000 1.7799 -1.7799", "-1.7799 -1.7799 0.0000", "0.0000 1.7799 1.7799"], "supercell_matrices": {"96 sites": [[2, 4, 4], [0, 4, 1], [-2, 0, 3]]}}, "run_times": ["r²SCAN relaxation, force constants and local modes, in VASP, in the small cell (96 atoms): 1,363 s on 16 vCPUs (AMD EPYC).", "HSE06 relaxation and displacements, in VASP, in the small cell (96 atoms): 631 s on 32 vCPUs (Intel Xeon).", "PBEsol relaxation and displacements, in VASP, in the small cell (96 atoms): 313 s on 16 vCPUs (AMD EPYC).", "RPBE relaxation and displacements, in VASP, in the small cell (96 atoms): 415 s on 16 vCPUs (Intel Xeon).", "r²SCAN single point at another spin, in VASP, in the small cell (96 atoms): 75 s on 16 vCPUs (AMD EPYC)."]}